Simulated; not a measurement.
{"material": "P-3m1 SrZn₂As₂(10-11) on P4/mmm K₂PtCl₄(111)", "family": "junctions of semiconductors and insulators", "design": {"substrate": "K2PtCl4", "film": "SrZn2As2", "fit": 1}, "method": "One abrupt interface between two stoichiometric slabs in vacuum, at 0 K, with the film strained to the substrate. Indices are on the axes of each space group's standard setting. Each crystal was relaxed beforehand in r²SCAN+rVV10 in VASP. The learned potential PET-MAD ranked its faces and endings, and with D3 chose the arrangement, and but for magnetic metals and some other magnets set the film's thinning and inner displacements and each slab's far face, which DFT holds as they are. r²SCAN+rVV10 in our DFT code (PAW, 480 eV, dipole correction) relaxed up to 6 Å on each side of the interface, and the same atoms of each slab alone, for up to three pairs of endings. The values are those of the pair with the highest work of separation less the cost of its two cuts, which is the potential's less what the bare slabs gain in DFT. Band edges are those of the unstrained bulk crystals in HSE06, plus any spin–orbit shift from r²SCAN in VASP, lined up by the atoms' potentials in each slab's middle, and followed to the interface along any field there.", "check_against_measurements": {"summary": "The valence offsets were compared with published measurements on 103 pairs, whatever face was measured, and the conduction offsets on 40, many of them derived from measured gaps. They were 0.91 and 0.93 eV off (root mean square). Half of the valence offsets were within 0.38 eV, but 19 missed by over 1 eV, and the worst by 3.9 eV. Sorted afterwards, those with a face that is said to be made neutral by a partly filled plane, or with a warning of a field, did no better than predicting no change, and those with a gap of over 6 eV were about 1.2 eV off. The work and the dipole are unchecked. About a fifth of the library was added after this comparison: most of its magnets, ordered alloys and semimetals, every crystal of over 24 atoms, and those with Pr, Nd or a noble gas.", "properties": {"valence offset": {"bar": "missed, with a mean error in a change of 0.92 eV, against a bar of 0.35 and 1.76 for predicting no change", "least_change_taken_as_resolved": "0.95 eV"}, "conduction offset": {"bar": "missed, with a mean error in a change of 0.70 eV, against a bar of 0.35 and 1.42 for predicting no change", "least_change_taken_as_resolved": "0.95 eV"}}}, "warnings": ["Nothing tests how far the two crystals would react in time, or whether this interface could be grown. Other faces, endings or oxygen contents can give very different values."], "caution": "Some of these results are doubtful; see the notes after them.", "substrate": {"formula": "K2PtCl4", "space_group": "P4/mmm", "lattice_lengths_A": [6.973, 6.973, 4.049], "face": "(111)", "cells_in_the_ending": 1, "outer_planes_before_relaxing": "Cl, K₂PtCl₂ at 1.5 Å, Cl₂ at 3.0 Å (the cut goes through a plane of Cl₂, and leaves it partly filled, with Cl)", "on_the_relaxed_bare_face": "each element's outermost atom lies at a depth of 0.0 Å for Cl, 1.4 Å for Pt and 1.5 Å for K", "hse06_gap_eV": 3.07, "r2scan_rvv10_gap_without_spin_orbit_coupling_eV": 2.06, "spin_orbit_coupling_included": true, "bare_ionisation_energy_eV": 6.38, "bare_electron_affinity_eV": 3.31}, "film": {"formula": "SrZn2As2", "space_group": "P-3m1", "lattice_lengths_A": [4.202, 4.202, 7.247], "face": "(10-11)", "cells_in_the_ending": 1, "outer_planes_before_relaxing": "Zn, SrAs at 0.9 Å, As at 1.2 Å, Zn at 1.9 Å", "on_the_relaxed_bare_face": "each element's outermost atom lies at a depth of 0.0 Å for Zn, 0.1 Å for As and 0.5 Å for Sr", "note": "The lattice lengths are the unstrained crystal's, and the bare levels the strained film's.", "hse06_gap_eV": 1.09, "r2scan_rvv10_gap_without_spin_orbit_coupling_eV": 0.73, "spin_orbit_coupling_included": true, "bare_ionisation_energy_eV": 3.69, "bare_electron_affinity_eV": 2.61}, "fit": "2 cells of SrZn₂As₂(10-11) on 1 of K₂PtCl₄(111), with [1-210] along [01-1], in 62.9 Å² and 112 atoms; the film is strained by −3.8% and −4.1% in the plane and +2.1% along its normal", "values": {"valence_offset_eV": 2.4, "conduction_offset_eV": 0.41, "work_of_separation_J_per_m2": 0.36, "shortest_distance_across_A": 2.95, "interface_dipole_eV": -0.29, "alignment": "staggered (type II), with the lower conduction edge in K₂PtCl₄ and the higher valence edge in SrZn₂As₂"}, "standard_errors": {"valence_offset_eV": 0.2, "conduction_offset_eV": 0.2, "interface_dipole_eV": 0.2}, "definitions": {"valence_offset_eV": "The film's valence edge less the substrate's.", "conduction_offset_eV": "The film's conduction edge less the substrate's.", "work_of_separation_J_per_m2": "The energy to part the interface into two relaxed slabs, with the film still strained.", "shortest_distance_across_A": "The shortest distance between an atom of the substrate and one of the film.", "interface_dipole_eV": "How far joining raises the film's levels against the substrate's, from where a common vacuum level puts them.", "standard_errors": "Rough allowances for tied endings, a field in a slab, charge in r²SCAN's bands or a semimetal's gap on the k-mesh. They aren't statistical, and leave out the method's own error."}, "search": ["the learned potential PET-MAD, with D3's dispersion, relaxed 32 placings, and has a work of separation of 0.51 J/m² for this one", "K₂PtCl₄ ends, before relaxing and in one cell of its face, in Cl, K₂PtCl₂ at 1.5 Å, Cl₂ at 3.0 Å (the cut goes through a plane of Cl₂, and leaves it partly filled, with Cl)", "SrZn₂As₂ ends, before relaxing and in one cell of its face, in Zn, SrAs at 0.9 Å, As at 1.2 Å, Zn at 1.9 Å"], "other_endings": [], "bonding": "shortest distance across 2.95 Å (Sr–Cl, the film's atom first); contacts within 1.17 times their covalent radii and 0.7 Å of both atoms' shortest: Sr–Cl 4.8 per nm² at 2.95–3.44 Å, As–K 1.6 per nm² at 3.46 Å", "structure": {"cell_A": [[8.063, 0.0, 0.0], [-2.033, 7.802, 0.0], [0.0, 0.0, 56.0]], "symbols": "Cl K K Pt Cl Cl Cl Cl K K Pt Cl Cl Cl Cl K K Pt Cl Cl Cl Cl K K Pt Cl Cl Cl Cl K K Pt Cl Cl Cl Cl K K Pt Cl Cl Cl Zn As Sr As Zn Zn As Sr As Zn Zn As Sr As Zn Zn As Sr As Zn Zn As Sr As Zn Zn As Sr As Zn Zn As Sr As Zn Zn As Sr As Zn Zn As Sr As Zn Zn As Sr As Zn Zn As Sr As Zn Zn As Sr As Zn Zn As Sr As Zn Zn As Sr As Zn", "substrate_atoms": 42, "positions_from_the_learned_potential_A": [[6.69, 1.06, 7.43], [4.21, 0.01, 8.91], [7.08, 3.72, 8.91], [-1.96, 7.74, 8.85], [1.51, 1.76, 8.83], [4.7, 5.9, 8.84], [-0.47, 6.59, 10.21], [4.65, 2.63, 10.58], [2.05, 1.49, 11.99], [5.1, 5.44, 12.0], [6.09, 1.53, 12.02], [-0.55, 3.36, 12.01], [2.64, 7.49, 12.01], [7.51, 0.42, 13.47], [2.65, 4.18, 13.66], [0.03, 3.09, 15.13], [3.05, 6.99, 15.13], [4.07, 3.09, 15.13], [5.48, 4.92, 15.13], [2.65, 1.26, 15.13], [5.48, 2.0, 16.6], [0.62, 5.75, 16.79], [6.06, 4.66, 18.26], [3.05, 0.76, 18.26], [2.03, 4.66, 18.26], [3.45, 6.49, 18.26], [0.62, 2.83, 18.26], [3.45, 3.57, 19.73], [-1.42, 7.32, 19.92], [3.96, 6.25, 21.29], [0.99, 2.39, 21.3], [-0.01, 6.24, 21.42], [3.41, 0.31, 21.46], [6.61, 4.41, 21.39], [1.44, 5.12, 22.88], [6.51, 1.15, 23.17], [3.95, 0.18, 24.48], [6.95, 3.9, 24.35], [7.99, 0.01, 24.53], [1.26, 1.9, 24.76], [4.52, 5.97, 24.56], [-0.46, 6.52, 25.55], [4.8, 3.26, 48.57], [2.78, 2.02, 48.37], [2.77, 7.63, 48.11], [4.79, 5.47, 47.76], [2.78, 4.31, 46.86], [2.79, 1.67, 45.81], [4.8, 0.48, 45.03], [0.76, 6.06, 44.7], [2.78, 3.82, 44.42], [4.79, 2.63, 43.67], [4.8, 0.09, 42.47], [0.76, 6.7, 41.68], [2.78, 4.48, 41.41], [4.8, 2.25, 41.14], [2.78, 1.06, 40.35], [0.76, 6.32, 39.15], [2.78, 5.13, 38.36], [4.79, 2.9, 38.09], [2.78, 0.68, 37.82], [2.77, 7.29, 37.03], [2.78, 4.75, 35.83], [4.79, 3.56, 35.04], [2.78, 1.33, 34.77], [2.77, 6.91, 34.5], [4.79, 5.72, 33.71], [4.8, 3.18, 32.51], [2.79, 1.98, 31.77], [2.78, 7.55, 31.43], [4.79, 5.34, 31.15], [2.79, 4.16, 30.38], [2.77, 1.56, 29.29], [4.81, 0.36, 28.34], [4.87, 6.12, 27.51], [2.77, 3.86, 27.85], [4.78, 2.63, 27.69], [0.77, 3.26, 48.57], [6.82, 2.02, 48.37], [-1.26, 7.63, 48.11], [0.76, 5.47, 47.76], [6.81, 4.31, 46.86], [6.82, 1.67, 45.81], [0.77, 0.48, 45.03], [4.79, 6.06, 44.7], [6.81, 3.82, 44.42], [0.76, 2.63, 43.67], [0.77, 0.09, 42.47], [4.79, 6.7, 41.68], [6.81, 4.48, 41.41], [0.76, 2.25, 41.14], [6.81, 1.06, 40.35], [4.79, 6.32, 39.15], [-1.26, 5.13, 38.36], [0.76, 2.9, 38.09], [6.82, 0.68, 37.82], [-1.26, 7.29, 37.03], [6.81, 4.75, 35.83], [0.76, 3.56, 35.04], [6.81, 1.33, 34.77], [-1.26, 6.91, 34.5], [0.76, 5.72, 33.71], [0.76, 3.18, 32.51], [6.8, 1.99, 31.8], [-1.28, 7.56, 31.49], [0.75, 5.33, 31.2], [6.8, 4.15, 30.39], [6.81, 1.57, 29.33], [0.73, 0.4, 28.56], [0.72, 6.02, 28.17], [6.85, 3.76, 27.86], [0.82, 2.49, 27.4]], "relaxed_positions_A": [[6.69, 1.06, 7.43], [4.21, 0.01, 8.91], [7.08, 3.72, 8.91], [-1.96, 7.74, 8.85], [1.51, 1.76, 8.83], [4.7, 5.9, 8.84], [-0.47, 6.59, 10.21], [4.65, 2.63, 10.58], [2.05, 1.49, 11.99], [5.1, 5.44, 12.0], [6.09, 1.53, 12.02], [-0.55, 3.36, 12.01], [2.64, 7.49, 12.01], [7.51, 0.42, 13.47], [2.65, 4.18, 13.66], [0.03, 3.09, 15.13], [3.05, 6.99, 15.13], [4.07, 3.09, 15.13], [5.48, 4.92, 15.13], [2.65, 1.26, 15.13], [5.48, 2.0, 16.6], [0.62, 5.75, 16.79], [6.06, 4.66, 18.26], [3.05, 0.76, 18.26], [2.03, 4.66, 18.26], [3.45, 6.49, 18.26], [0.62, 2.83, 18.26], [3.45, 3.57, 19.73], [-1.42, 7.32, 19.92], [4.01, 6.24, 21.36], [1.0, 2.34, 21.37], [0.01, 6.23, 21.39], [3.44, 0.28, 21.41], [6.64, 4.4, 21.37], [1.45, 5.13, 22.83], [6.54, 1.13, 23.08], [4.01, 0.17, 24.52], [7.0, 3.84, 24.41], [8.05, -0.02, 24.42], [1.35, 1.86, 24.55], [4.55, 5.95, 24.54], [-0.44, 6.51, 25.53], [4.79, 3.25, 48.59], [2.78, 2.01, 48.4], [2.76, 7.62, 48.13], [4.78, 5.46, 47.79], [2.77, 4.3, 46.89], [2.78, 1.66, 45.83], [4.8, 0.46, 45.05], [0.75, 6.05, 44.72], [2.77, 3.81, 44.44], [4.79, 2.62, 43.7], [4.8, 0.08, 42.5], [0.75, 6.69, 41.71], [2.77, 4.46, 41.44], [4.79, 2.24, 41.17], [2.78, 1.05, 40.38], [0.75, 6.31, 39.18], [2.77, 5.12, 38.39], [4.79, 2.89, 38.12], [2.78, 0.67, 37.85], [2.76, 7.28, 37.06], [2.77, 4.74, 35.86], [4.79, 3.55, 35.07], [2.78, 1.32, 34.8], [2.76, 6.9, 34.53], [4.78, 5.71, 33.74], [4.79, 3.17, 32.54], [2.78, 2.0, 31.77], [2.77, 7.54, 31.46], [4.78, 5.33, 31.18], [2.78, 4.18, 30.36], [2.78, 1.52, 29.32], [4.8, 0.36, 28.37], [4.87, 6.11, 27.54], [2.78, 3.87, 27.82], [4.77, 2.62, 27.71], [0.76, 3.25, 48.59], [6.81, 2.01, 48.4], [-1.27, 7.62, 48.13], [0.75, 5.46, 47.79], [6.8, 4.3, 46.89], [6.81, 1.66, 45.83], [0.77, 0.46, 45.05], [4.78, 6.05, 44.72], [6.8, 3.81, 44.44], [0.76, 2.62, 43.7], [0.76, 0.08, 42.5], [4.78, 6.69, 41.71], [6.8, 4.46, 41.44], [0.76, 2.24, 41.17], [6.81, 1.05, 40.38], [4.78, 6.31, 39.18], [-1.26, 5.12, 38.39], [0.76, 2.89, 38.12], [6.81, 0.67, 37.85], [-1.27, 7.28, 37.06], [6.8, 4.74, 35.86], [0.76, 3.55, 35.07], [6.81, 1.32, 34.8], [-1.27, 6.9, 34.53], [0.75, 5.71, 33.74], [0.76, 3.17, 32.54], [6.79, 1.99, 31.8], [-1.28, 7.55, 31.51], [0.75, 5.31, 31.21], [6.78, 4.16, 30.39], [6.8, 1.53, 29.34], [0.74, 0.41, 28.54], [0.71, 6.0, 28.2], [6.82, 3.77, 27.87], [0.81, 2.55, 27.53]], "largest_force_eV_per_A": 0.024}, "notes_on_the_results": {"warnings": ["K₂PtCl₄'s bare levels, and so the dipole, are those of its partly filled plane, and may be far from a real surface's. So may the line-up, where the crystals hardly bond.", "In the slab of SrZn₂As₂, the elements' potentials have shifted from the bulk's by amounts that differ by 0.43 eV, and their mean places its edges.", "In r²SCAN's narrower gaps the two crystals' bands overlap, so charge that passes between them may make the offsets too small."]}, "run_times": ["structure search with the learned potential PET-MAD and D3 (112 atoms): 274 s on 16 vCPUs (AMD EPYC).", "r²SCAN+rVV10 potentials and edges of a bulk crystal in our DFT code, 2 runs (5 to 7 atoms): 5 s each on 16 vCPUs (AMD EPYC).", "HSE06 band edges of a bulk crystal in our DFT code, 2 runs (5 to 7 atoms): 7 to 10 s each on 16 vCPUs (AMD EPYC, Intel Xeon).", "r²SCAN+rVV10 relaxation of a slab in our DFT code, 3 runs (42 to 112 atoms): 43 to 289 s each on 16 vCPUs (Intel Xeon).", "r²SCAN+rVV10 single point of a slab in our DFT code, 3 runs (42 to 112 atoms): 106 to 264 s each on 16 vCPUs (Intel Xeon)."]}